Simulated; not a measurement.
{"subject": "Segregation of Mg to the Σ3 (112)[1-10] symmetric tilt boundary of Ir (fcc)", "series": ["Guests at the Σ3 (112)[1-10] symmetric tilt boundary of Ir (fcc), in which the guest changes", "Mg at the grain boundaries of Ir (fcc), in which the boundary changes", "Mg at the Σ3 (112)[1-10] symmetric tilt boundary of fcc metals, in which the host changes"], "method": "Plane-wave PAW r²SCAN, at a cutoff of 570 eV, with no spin–orbit coupling, zero-point energy or entropy. The periodic cell has 128 sites and one guest for every 0.72 nm² of the boundary, 8.6 Å from its images. Its size is fixed, and its second boundary, whose atoms are held, is 12.8 Å away. The learned potential PET-MAD proposed forms at the boundary from 20 starts. r²SCAN relaxed 6 of those forms, mostly the likeliest to be lowest. The perfect crystal, in a cell of 108 sites, was searched likewise. The starts had the guest both on sites and in holes, and an atom that it replaces goes to the perfect crystal. One of the forms at the boundary came instead from our search for this guest's hops. A guest beside a vacancy wasn't tried, and a large one may lie lower there. Relaxations ran to 0.015 eV/Å, looser than the program's default, on 5 k-points with a Gaussian smearing of 0.25 eV. Each energy is a single point on 31 k-points, at a smearing of 0.15 eV, with a search for lower electronic states, extrapolated to no smearing. In those the program solves a few k-points and interpolates to the rest, which isn't its default, and the search's trials take a coarser mesh. The other cells' meshes are about as dense. The other methods are such single points on r²SCAN's lowest structures, scaled to their own volume of Ir: PBEsol (330 eV, lengths × 0.9959) and RPBE (330 eV, lengths × 1.011). Neighbours are an element's atoms up to 1.25 times as far as its nearest. A segregation energy is a form's energy less that of the guest's lowest form in the perfect crystal, so a negative one means that the boundary binds it. Whether the guest would dissolve or precipitate isn't tested.", "known_errors": "In our tests on 14 cases in metals, twice the area moved the lowest segregation energy by 0.04 eV on average (6% of the mean size, and at most 0.20 eV), and the change in the work of separation by 0.05 eV on average (5% of the mean size, and at most 0.39 eV). Harder searches on other potentials found a form over 0.05 eV lower, in the bulk or at the boundary, in none of 40 random cases, and on the faces in 1 of 40.", "lab_check": "This sort missed its lab check, of segregation energies in metals. Differences between guests' enthalpies in one metal were off by 0.43 eV, or 139% of their measured size. The median of three of our higher-energy boundaries stood for a polycrystal. Ours is the lowest site's energy at 0 K, while a measurement is made hot, and averages over many sites.", "clean_boundary": {"method": "r²SCAN", "crystal": "fcc", "sigma": 3, "disorientation_deg": 60.0, "energy_J_m2": 0.97, "excess_volume_A": 0.23, "work_of_separation_J_m2": 4.98, "roomiest_hole_radius_A": 2.07, "roomiest_hole_radius_in_the_bulk_A": 1.92, "repeat_in_coincidence_cells": 1, "found_by": "A search of 2,336 trials on interatomic potentials, ranked by the learned PET-MAD, varied the grains' slide, the boundary's number of atoms and its repeat, at the crystal's composition. r²SCAN relaxed the lowest candidates, and this is the lowest of those that ended soundly, or the simplest that ties with it."}, "in_the_perfect_crystal": [{"form": "in place of Ir", "r²SCAN": {"site_without_the_guest": {"neighbours": "12 Ir at a mean 2.72 Å", "Voronoi_volume_A3": 14.2}, "guest_to_neighbours_A": {"Ir": [2.73, 2.73, 2.73, 2.73, 2.73, 2.73, 2.73, 2.73, 2.73, 2.73, 2.73, 2.73]}, "guest_Voronoi_volume_A3": 14.4, "largest_move_of_the_host_A": 0.02, "guest_Bader_charge_e": 1.64}}], "at_the_boundary": [{"form": "in place of Ir, 4.4 Å from the plane", "such_places_per_nm2": 11.05, "r²SCAN": {"site_without_the_guest": {"neighbours": "12 Ir at a mean 2.72 Å", "Voronoi_volume_A3": 14.3}, "guest_to_neighbours_A": {"Ir": [2.69, 2.69, 2.71, 2.74, 2.74, 2.75, 2.75, 2.75, 2.75, 2.77, 2.77, 2.81]}, "guest_Voronoi_volume_A3": 14.6, "largest_move_of_the_host_A": 0.05, "guest_Bader_charge_e": 1.65, "segregation_energy_eV": -0.15}}, {"form": "in place of Ir, 3.7 Å from the plane", "such_places_per_nm2": 11.05, "r²SCAN": {"site_without_the_guest": {"neighbours": "12 Ir at a mean 2.72 Å", "Voronoi_volume_A3": 14.2}, "guest_to_neighbours_A": {"Ir": [2.69, 2.69, 2.7, 2.7, 2.71, 2.72, 2.72, 2.75, 2.75, 2.76, 2.76, 2.81]}, "guest_Voronoi_volume_A3": 14.4, "largest_move_of_the_host_A": 0.03, "guest_Bader_charge_e": 1.64, "segregation_energy_eV": -0.09}}, {"form": "in place of Ir, 2.0 Å from the plane (the roomiest site)", "such_places_per_nm2": 11.05, "r²SCAN": {"site_without_the_guest": {"neighbours": "11 Ir at a mean 2.73 Å", "Voronoi_volume_A3": 15.3}, "guest_to_neighbours_A": {"Ir": [2.66, 2.73, 2.73, 2.74, 2.74, 2.75, 2.75, 2.75, 2.88, 2.88, 2.94]}, "guest_Voronoi_volume_A3": 16.1, "largest_move_of_the_host_A": 0.13, "guest_Bader_charge_e": 1.64, "segregation_energy_eV": -0.07}}, {"form": "in place of Ir, 0.5 Å from the plane", "such_places_per_nm2": 11.05, "r²SCAN": {"site_without_the_guest": {"neighbours": "10 Ir at a mean 2.69 Å", "Voronoi_volume_A3": 15.2}, "guest_to_neighbours_A": {"Ir": [2.62, 2.62, 2.71, 2.71, 2.73, 2.73, 2.75, 2.75, 2.81, 2.82]}, "guest_Voronoi_volume_A3": 15.9, "largest_move_of_the_host_A": 0.11, "guest_Bader_charge_e": 1.63, "segregation_energy_eV": 0.05}}, {"form": "in place of Ir, 1.4 Å from the plane", "such_places_per_nm2": 11.05, "r²SCAN": {"site_without_the_guest": {"neighbours": "11 Ir at a mean 2.68 Å", "Voronoi_volume_A3": 14.3}, "guest_to_neighbours_A": {"Ir": [2.63, 2.63, 2.66, 2.66, 2.7, 2.73, 2.73, 2.75, 2.75, 2.77, 2.77]}, "guest_Voronoi_volume_A3": 14.7, "largest_move_of_the_host_A": 0.05, "guest_Bader_charge_e": 1.63, "segregation_energy_eV": 0.15}}, {"form": "in place of Ir, 2.8 Å from the plane (the tightest site)", "such_places_per_nm2": 11.05, "r²SCAN": {"site_without_the_guest": {"neighbours": "12 Ir at a mean 2.71 Å", "Voronoi_volume_A3": 14.1}, "guest_to_neighbours_A": {"Ir": [2.68, 2.69, 2.7, 2.71, 2.72, 2.72, 2.74, 2.74, 2.74, 2.74, 2.75, 2.75]}, "guest_Voronoi_volume_A3": 14.3, "largest_move_of_the_host_A": 0.04, "guest_Bader_charge_e": 1.64, "segregation_energy_eV": 0.27}}], "lowest_form": {"segregation_energy_eV": {"r²SCAN": -0.15, "PBEsol": -0.12, "RPBE": -0.13}, "agreement": "The methods agree on the sign. In r²SCAN, PBEsol and RPBE the boundary binds the guest. They span 0.03 eV, or 20% of the largest."}, "cohesion": {"method": "The cell is parted at the weakest cut that was found for the clean boundary (others may be as weak) by 13 Å of vacuum, with a dipole correction, and relaxed. The change in the work of separation is the guest's energy on the faces less that in its lowest form at the boundary (Rice and Wang's measure), so a positive one strengthens it and a negative one embrittles it. This is ideal brittle parting, with no plasticity, and it matters only as far as the guest gathers there. r²SCAN relaxed 4 of the potential's forms on the faces.", "lab_check": "This sort passed its lab check, of the sign of a guest's effect on cohesion in metals. Most of those measurements are loose, and the size of the change is unchecked.", "with_the_guest_in_its_lowest_form_on_or_just_under_either_face": {"form": "added, 0.9 Å beyond the outermost plane of a face", "r²SCAN": {"guest_to_neighbours_A": {"Ir": [2.69, 2.69, 2.76, 2.76, 2.81]}, "largest_move_of_the_host_A": 0.07, "guest_Bader_charge_e": 1.53, "change_in_work_function_eV": -0.79, "segregation_energy_eV": -1.32}, "change_in_work_of_separation_eV_per_guest": {"r²SCAN": -1.17, "PBEsol": -1.45, "RPBE": -1.02}, "at_this_coverage": {"r²SCAN": {"J_m2": -0.26, "percent_of_the_clean_work": -5.2}}, "agreement": "The methods agree on the sign. In r²SCAN, PBEsol and RPBE it lowers the work of separation of the boundary. They span 0.43 eV, or 30% of the largest."}, "with_the_guest_left_where_that_cut_finds_it": "That cut misses the guest, which stays 3.7 Å under a face."}, "structure": {"about": "The lowest form at the boundary, relaxed in r²SCAN, in Å, from the guest outwards. The boundary is normal to z.", "cell": [[5.438, 6.66, 0.0], [-5.438, 6.66, 0.0], [0.0, 0.0, 25.569]], "atoms": "Mg 0.00 0.00 0.00; Ir -1.37 -2.22 0.65; Ir 1.37 -2.22 0.65; Ir 0.00 2.24 1.52; Ir 2.74 0.00 -0.04; Ir -2.74 0.00 -0.04; Ir -1.37 2.22 -0.87; Ir -1.39 0.05 2.37; Ir 1.38 0.05 2.37; Ir 1.36 2.22 -0.87; Ir 1.37 0.00 -2.41; Ir -1.37 0.00 -2.41; Ir 0.00 -2.24 -1.69; Ir 0.00 -2.19 2.95; Ir 2.70 2.20 1.51; Ir -2.70 2.20 1.51; Ir -2.70 -2.21 -1.69; Ir 2.70 -2.21 -1.69; Ir 0.00 2.21 -3.20; Ir 2.71 -2.21 2.97; Ir -2.72 -2.21 2.97; Ir 1.35 2.29 3.82; Ir -1.36 2.29 3.82; Ir 0.00 -4.43 1.50; Ir -1.36 4.45 0.65; Ir 1.36 4.45 0.65; Ir 4.08 0.03 2.35; Ir -4.08 0.03 2.35; Ir 1.36 -4.44 -0.87; Ir -1.36 -4.44 -0.87; Ir 4.08 0.01 -2.40; Ir -4.07 0.01 -2.40; Ir 0.00 -0.02 -4.73; Ir 0.00 4.43 -1.68; Ir -2.72 2.22 -3.21; Ir 2.72 2.22 -3.21; Ir -1.36 -2.23 -4.04; Ir 1.36 -2.23 -4.04; Ir 1.35 -1.07 4.90; Ir -1.36 -1.07 4.90; Ir 0.00 4.45 2.98; Ir -2.72 -0.01 -4.75; Ir 2.73 -0.01 -4.75; Ir 0.00 -4.45 -3.22; Ir 0.00 1.10 5.72; Ir 1.36 -4.37 3.81; Ir -1.36 -4.37 3.81; Ir -1.36 4.43 -4.04; Ir 1.36 4.43 -4.04; Ir -1.35 2.21 -5.59; Ir 1.36 2.21 -5.59; Ir 2.72 1.11 5.72; Ir -2.72 1.11 5.72; Ir 4.07 -1.06 4.89; Ir -4.08 -1.06 4.89; Ir 0.00 -6.65 -0.04; Ir 0.00 -2.25 -6.42; Ir -1.36 -0.02 -7.06; Ir 1.36 -0.02 -7.06; Ir -1.35 -4.45 -5.60; Ir 1.36 -4.45 -5.60; Ir 0.00 -1.12 7.19; Ir 1.36 -3.32 6.36; Ir -1.36 -3.32 6.36; Ir 1.36 3.34 6.37; Ir -1.36 3.34 6.37; Ir -2.72 -2.25 -6.43; Ir 2.72 -2.25 -6.43; Ir 2.72 -1.12 7.19; Ir -2.72 -1.12 7.19; Ir 0.00 4.40 -6.42; Ir 0.00 -5.55 5.72; Ir -4.08 -0.01 -7.06; Ir 4.08 -0.02 -7.06; Ir 0.00 6.65 -4.73; Ir 0.00 2.15 -7.89; Ir -1.36 1.11 8.04; Ir 1.36 1.11 8.04; Ir -2.72 2.15 -7.89; Ir 2.72 2.15 -7.89; Ir 0.00 -1.18 -8.97; Ir 0.00 5.54 7.20; Ir 0.00 -4.51 -7.89; Ir 4.08 1.11 8.05; Ir -4.08 1.11 8.05; Ir 0.00 3.33 8.75; Ir 0.00 -3.33 8.75; Ir -2.72 -1.18 -8.97; Ir 2.72 -1.18 -8.97; Ir 1.36 -1.12 9.57; Ir -1.36 -1.12 9.57; Ir 2.72 3.33 8.75; Ir -2.72 3.33 8.75; Ir -1.36 3.31 -9.81; Ir 1.36 3.31 -9.81; Ir 0.00 1.09 10.38; Ir -1.36 -3.35 -9.81; Ir 1.36 -3.35 -9.81; Ir 4.08 -1.12 9.57; Ir -4.08 -1.12 9.57; Ir 0.00 1.08 -10.44; Ir 0.00 5.48 -8.97; Ir -2.72 1.09 10.38; Ir 2.72 1.09 10.39; Ir -2.72 1.08 -10.44; Ir 2.72 1.08 -10.44; Ir -1.36 -1.12 -11.27; Ir 1.36 -1.12 -11.27; Ir 1.36 3.33 11.10; Ir -1.36 3.33 11.10; Ir -1.36 -3.33 11.10; Ir 1.36 -3.33 11.10; Ir 0.00 -5.57 10.38; Ir 0.00 -5.58 -10.44; Ir 0.00 -1.12 11.92; Ir -4.08 -1.12 -11.27; Ir 4.08 -1.12 -11.27; Ir 2.72 -1.12 11.92; Ir -2.72 -1.12 11.92; Ir 0.00 3.31 -12.13; Ir 0.00 -3.35 -12.13; Ir -1.36 1.09 12.74; Ir 1.36 1.09 12.74; Ir -2.72 3.31 -12.13; Ir 2.72 3.31 -12.13; Ir 0.00 5.54 11.92; Ir -4.08 1.09 12.74; Ir 4.08 1.09 12.74"}, "run_times": ["relaxations with the learned potential PET-MAD, which propose the guest's sites, 3 runs (108 to 128 atoms): 90 to 214 s each on 16 vCPUs (AMD EPYC, Intel Xeon).", "r²SCAN relaxation, 3 runs (108 to 109 atoms): 135 to 488 s each on 8 vCPUs (AMD EPYC).", "r²SCAN single point, with a search for lower electronic states, in the DFT code, 7 runs (108 to 128 atoms): 302 to 4,399 s each on 16 vCPUs (AMD EPYC, Intel Xeon).", "PBEsol stresses of the perfect crystal, for its lattice, in the DFT code (1 atoms): 5 s on 16 vCPUs (AMD EPYC).", "PBEsol single point, with a search for lower electronic states, in the DFT code, 2 runs (108 atoms): 139 to 236 s each on 8 vCPUs (AMD EPYC).", "RPBE stresses of the perfect crystal, for its lattice, in the DFT code (1 atoms): 5 s on 16 vCPUs (AMD EPYC).", "RPBE single point, with a search for lower electronic states, in the DFT code, 2 runs (108 atoms): 145 to 300 s each on 8 vCPUs (AMD EPYC).", "r²SCAN relaxation (128 atoms): 15 s on one H200.", "r²SCAN relaxation, 8 runs (128 to 129 atoms): 238 to 1,329 s each on 16 vCPUs (AMD EPYC, Intel Xeon, Intel Xeon 6975P-C).", "r²SCAN relaxation, 5 runs (128 atoms): 13 to 23 s each on one H100.", "r²SCAN single point, with a search for lower electronic states, in the DFT code, 2 runs (128 atoms): 47 to 75 s each on one H200.", "r²SCAN single point, with a search for lower electronic states, in the DFT code, 3 runs (128 to 129 atoms): 52 to 92 s each on one H100.", "PBEsol single point, with a search for lower electronic states, in the DFT code, 3 runs (128 to 129 atoms): 25 to 29 s each on one H100.", "PBEsol single point, with a search for lower electronic states, in the DFT code, 2 runs (128 atoms): 24 to 28 s each on one H200.", "RPBE single point, with a search for lower electronic states, in the DFT code, 3 runs (128 to 129 atoms): 23 to 40 s each on one H100.", "RPBE single point, with a search for lower electronic states, in the DFT code, 2 runs (128 atoms): 25 to 26 s each on one H200."]}